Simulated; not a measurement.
{"formula": "BaRhF5", "space_group": "P2_12_12_1", "property": "elastic stiffness", "method": {"name": "r²SCAN, from the stresses under strains of about 1% with the atoms relaxed, at 0 K", "program": "dft", "known_error": "In our tests of r²SCAN on semiconductors and insulators without moments, the bulk modulus was typically 6% from the measured one (167 crystals), and the shear modulus 4%, mostly too high (57)."}, "notes": ["The constants are the independent ones, in Voigt's notation, with x along a and y in the plane of a and b.", "The first three moduli are a polycrystal's, as Hill's means of Reuss's and Voigt's bounds, and they give the sound speeds and the Debye temperature. The hydrostatic bulk modulus is a single crystal's, in the limit of zero pressure. The minimum conductivity is Cahill's estimate of what vibrations alone would carry in the same solid fully disordered, at high temperature, and isn't the crystal's.", "An elastically stable crystal can still have unstable vibrations.", "The remaining notes are on the crystal's structure and ground state.", "In our tests on compounds of Rh, Ir, Pd, Pt or Au with oxygen or a halogen, the gap in r²SCAN was typically 30 to 50% narrower than HSE06's, which may itself be too wide."], "values": {"bulk_modulus_GPa": 55.9, "shear_modulus_GPa": 23.8, "young_modulus_GPa": 62.6, "poisson_ratio": 0.31, "elastically_stable": true, "elastic_constants_GPa": {"C11": 66.9, "C12": 42.9, "C13": 37.7, "C22": 84.0, "C23": 43.9, "C33": 115, "C44": 23.4, "C55": 20.6, "C66": 32.7}, "density_g_per_cm3": 5.61, "hydrostatic_bulk_modulus_GPa": 54.5, "bulk_modulus_bounds_GPa": [54.5, 57.2], "shear_modulus_bounds_GPa": [22.9, 24.8], "universal_anisotropy_index": 0.44, "bulk_over_shear_modulus": 2.34, "young_moduli_along_x_y_z_GPa": [42.4, 52.3, 86.7], "linear_compressibilities_along_x_y_z_per_TPa": [9.66, 5.1, 3.59], "longitudinal_sound_speed_km_per_s": 3.95, "transverse_sound_speed_km_per_s": 2.06, "mean_sound_speed_km_per_s": 2.31, "debye_temperature_K": 284, "minimum_lattice_thermal_conductivity_W_per_m_K": 0.77}, "structure": {"cell": {"a": 4.896, "b": 5.75, "c": 14.093}, "sites": [["Ba", "4a", 0.224, 0.1652, 0.1579], ["Rh", "4a", 0.1703, 0.1502, 0.4161], ["F", "4a", 0.003, 0.3893, 0.5011], ["F", "4a", 0.0197, 0.8918, 0.4906], ["F", "4a", 0.1476, 0.6632, 0.1672], ["F", "4a", 0.1871, 0.0811, 0.8262], ["F", "4a", 0.1964, 0.5934, 0.8333]], "relaxed_in": "r²SCAN", "starting_structure": "a guess, made by putting other elements into another crystal's structure, and relaxing or resizing it with learned potentials"}, "ground_state": {"method": "r²SCAN", "program": "dft", "energy_above_hull_meV_per_atom": 0, "magnetic_order": "none"}, "run_times": {"this_property": ["r²SCAN relaxation in a fixed cell for the elastic constants, 7 runs (28 atoms, 50 k-points): from 20 s (3 steps) to 44 s (5 steps) on 16 vCPUs (AMD EPYC), summing to 4.1 min."]}}